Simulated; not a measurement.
{"series": "Selective deposition: HfCp(NMe₂)₃ [(cyclopentadienyl)tris(dimethylamido)hafnium] on a layer of each inhibitor on bare Cu(111)", "what_changes": "the inhibitor", "about": "These values are gathered from the members' own records, and the series may have further members that aren't given here. A pair of members is compared in the methods that have both. The methods disagree on it if two put it in opposite orders, each by more than any stated margin, and it's otherwise too close to tell if one is within that margin. Signs are counted likewise. A percentage is null where the mean size is within the margin. Agreement between methods doesn't show that they're right.", "quantities": [{"quantity": "the whole precursor's adsorption energy on the full layer, in eV", "methods_and_checks": ["Plane-wave PAW DFT on slabs in the DFT code. Learned potentials proposed the structures, r²SCAN+rVV10 converged them, and any other method is a single point on those. Energies have no zero-point terms. Each member has the fastest of its searched reactions, by transition-state theory at 250 °C and 10 Pa, so the sort can change along the series. A product can fall back until its by-product leaves, or until a further step uses it up, which is assumed to take a second. An H atom that splits off an arriving molecule on a metal is assumed not to return. The layer is one packing in a small periodic cell, on an ideal slab, and a missing molecule repeats in every cell. A real layer has a range of gaps, and boundaries and dirt, and can spread aside to make room. A co-reactant can also change it, as by hydrolysing a silane's remaining ligands. So these numbers don't say whether a real film grows. No barrier in a layer has been checked against a measurement. Forty cases on layers were searched again, from another seed and with twice the effort. In r²SCAN+rVV10, 76 bound states moved by 0.06 eV on average (5% of the binding), and three were lower by 0.2 to 0.9 eV. 126 reactions' tops moved by 0.15 eV (13% of their mean distance from the gas's level): 12 were lower by 0.2 to 1.3 eV, and 14 higher by 0.2 to 1.0. So the fastest rate at 250 °C moved over a hundredfold on 17 of 75 faces. Both searches share their potentials and their rules for sites, and can miss the same path. These are calculated steps on ideal slabs, and no forecast of whether or where a film grows, even where the methods agree. A rule that we built on such steps called 22 of 50 published cases of selective deposition rightly (44%), where always saying “no selectivity” gets 25."], "members": [{"member": "AcOH [acetic acid]", "r²SCAN+rVV10": -0.56, "rev-vdW-DF2": -0.5, "optB88-vdW": -0.77}, {"member": "EtI [iodoethane]", "r²SCAN+rVV10": -0.82, "rev-vdW-DF2": -0.7, "optB88-vdW": -0.96}, {"member": "EtOH [ethanol]", "r²SCAN+rVV10": -0.57, "rev-vdW-DF2": -0.42, "optB88-vdW": -0.78}, {"member": "Et₂S [diethyl sulfide]", "r²SCAN+rVV10": -0.74, "rev-vdW-DF2": -0.65, "optB88-vdW": -0.94}, {"member": "HCOOH [formic acid]", "r²SCAN+rVV10": -0.95, "rev-vdW-DF2": -0.84, "optB88-vdW": -1.15}, {"member": "Hacac [acetylacetone (enol)]", "r²SCAN+rVV10": -0.71, "rev-vdW-DF2": -0.62, "optB88-vdW": -1.02}, {"member": "Hhfac [hexafluoroacetylacetone (enol)]", "r²SCAN+rVV10": -0.68, "rev-vdW-DF2": -0.53, "optB88-vdW": -0.85}, {"member": "Hthd [2,2,6,6-tetramethyl-3,5-heptanedione (enol)]", "r²SCAN+rVV10": -0.97, "rev-vdW-DF2": -0.78, "optB88-vdW": -1.24}, {"member": "IMe [1,3-dimethylimidazol-2-ylidene]", "r²SCAN+rVV10": -0.83, "rev-vdW-DF2": -0.7, "optB88-vdW": -1.02}, {"member": "MeSH [methanethiol]", "r²SCAN+rVV10": -0.75, "rev-vdW-DF2": -0.63, "optB88-vdW": -0.93}, {"member": "MeSO₃H [methanesulfonic acid]", "r²SCAN+rVV10": -0.74, "rev-vdW-DF2": -0.63, "optB88-vdW": -0.93}, {"member": "Si(nPr)Cl₃ [trichloro(propyl)silane]", "r²SCAN+rVV10": -0.85, "rev-vdW-DF2": -0.75, "optB88-vdW": -1.06}, {"member": "SiMe₂(nBu)(NMe₂) [butyl(dimethylamino)dimethylsilane]", "r²SCAN+rVV10": -0.94, "rev-vdW-DF2": -0.79, "optB88-vdW": -1.15}, {"member": "SiMe₂(nOct)(NMe₂) [(dimethylamino)dimethyl(octyl)silane]", "r²SCAN+rVV10": -0.77, "rev-vdW-DF2": -0.68, "optB88-vdW": -1.0}, {"member": "hexyne [3-hexyne]", "r²SCAN+rVV10": -0.85, "rev-vdW-DF2": -0.72, "optB88-vdW": -1.08}, {"member": "pyridine", "r²SCAN+rVV10": -0.65, "rev-vdW-DF2": -0.55, "optB88-vdW": -0.82}, {"member": "pyrrole", "r²SCAN+rVV10": -0.92, "rev-vdW-DF2": -0.82, "optB88-vdW": -1.13}, {"member": "tBuCOOH [pivalic acid]", "r²SCAN+rVV10": -0.62, "rev-vdW-DF2": -0.57, "optB88-vdW": -0.84}, {"member": "thiophene", "r²SCAN+rVV10": -0.7, "rev-vdW-DF2": -0.55, "optB88-vdW": -0.83}, {"member": "triazole [1,2,4-triazole]", "r²SCAN+rVV10": -1.32, "rev-vdW-DF2": -1.19, "optB88-vdW": -1.56}]}, {"quantity": "the energy of the fastest reaction's top on the full layer, from the reactants, in eV"}, {"quantity": "the whole precursor's adsorption energy on the layer with one molecule missing, in eV", "methods_and_checks": ["Plane-wave PAW DFT on slabs in the DFT code. Learned potentials proposed the structures, r²SCAN+rVV10 converged them, and any other method is a single point on those. Energies have no zero-point terms. Each member has the fastest of its searched reactions, by transition-state theory at 250 °C and 10 Pa, so the sort can change along the series. A product can fall back until its by-product leaves, or until a further step uses it up, which is assumed to take a second. An H atom that splits off an arriving molecule on a metal is assumed not to return. The layer is one packing in a small periodic cell, on an ideal slab, and a missing molecule repeats in every cell. A real layer has a range of gaps, and boundaries and dirt, and can spread aside to make room. A co-reactant can also change it, as by hydrolysing a silane's remaining ligands. So these numbers don't say whether a real film grows. No barrier in a layer has been checked against a measurement. Forty cases on layers were searched again, from another seed and with twice the effort. In r²SCAN+rVV10, 76 bound states moved by 0.06 eV on average (5% of the binding), and three were lower by 0.2 to 0.9 eV. 126 reactions' tops moved by 0.15 eV (13% of their mean distance from the gas's level): 12 were lower by 0.2 to 1.3 eV, and 14 higher by 0.2 to 1.0. So the fastest rate at 250 °C moved over a hundredfold on 17 of 75 faces. Both searches share their potentials and their rules for sites, and can miss the same path. These are calculated steps on ideal slabs, and no forecast of whether or where a film grows, even where the methods agree. A rule that we built on such steps called 22 of 50 published cases of selective deposition rightly (44%), where always saying “no selectivity” gets 25."], "members": [{"member": "AcOH [acetic acid]", "r²SCAN+rVV10": -0.75, "rev-vdW-DF2": -0.49, "optB88-vdW": -0.87}, {"member": "EtI [iodoethane]", "r²SCAN+rVV10": -1.19, "rev-vdW-DF2": -0.95, "optB88-vdW": -1.24}, {"member": "EtOH [ethanol]", "r²SCAN+rVV10": -0.88, "rev-vdW-DF2": -0.7, "optB88-vdW": -1.03}, {"member": "Et₂S [diethyl sulfide]", "r²SCAN+rVV10": -0.99, "rev-vdW-DF2": -0.8, "optB88-vdW": -1.17}, {"member": "HCOOH [formic acid]", "r²SCAN+rVV10": -0.97, "rev-vdW-DF2": -0.8, "optB88-vdW": -1.16}, {"member": "Hacac [acetylacetone (enol)]", "r²SCAN+rVV10": -1.14, "rev-vdW-DF2": -0.93, "optB88-vdW": -1.31}, {"member": "Hhfac [hexafluoroacetylacetone (enol)]", "r²SCAN+rVV10": -1.24, "rev-vdW-DF2": -0.91, "optB88-vdW": -1.43}, {"member": "Hthd [2,2,6,6-tetramethyl-3,5-heptanedione (enol)]", "r²SCAN+rVV10": -1.43, "rev-vdW-DF2": -1.2, "optB88-vdW": -1.58}, {"member": "IMe [1,3-dimethylimidazol-2-ylidene]", "r²SCAN+rVV10": -0.99, "rev-vdW-DF2": -0.77, "optB88-vdW": -1.12}, {"member": "MeSH [methanethiol]", "r²SCAN+rVV10": -0.89, "rev-vdW-DF2": -0.77, "optB88-vdW": -1.07}, {"member": "MeSO₃H [methanesulfonic acid]", "r²SCAN+rVV10": -0.86, "rev-vdW-DF2": -0.72, "optB88-vdW": -1.06}, {"member": "Si(nPr)Cl₃ [trichloro(propyl)silane]", "r²SCAN+rVV10": -1.52, "rev-vdW-DF2": -1.3, "optB88-vdW": -1.68}, {"member": "SiMe₂(nBu)(NMe₂) [butyl(dimethylamino)dimethylsilane]", "r²SCAN+rVV10": -1.28, "rev-vdW-DF2": -1.07, "optB88-vdW": -1.41}, {"member": "SiMe₂(nOct)(NMe₂) [(dimethylamino)dimethyl(octyl)silane]", "r²SCAN+rVV10": -1.43, "rev-vdW-DF2": -1.18, "optB88-vdW": -1.6}, {"member": "hexyne [3-hexyne]", "r²SCAN+rVV10": -1.0, "rev-vdW-DF2": -0.84, "optB88-vdW": -1.18}, {"member": "pyridine", "r²SCAN+rVV10": -0.92, "rev-vdW-DF2": -0.73}, {"member": "pyrrole", "r²SCAN+rVV10": -1.17, "rev-vdW-DF2": -0.95, "optB88-vdW": -1.3}, {"member": "tBuCOOH [pivalic acid]", "r²SCAN+rVV10": -1.33, "rev-vdW-DF2": -0.93, "optB88-vdW": -1.39}, {"member": "thiophene", "r²SCAN+rVV10": -0.85, "rev-vdW-DF2": -0.61, "optB88-vdW": -0.91}, {"member": "triazole [1,2,4-triazole]", "r²SCAN+rVV10": -1.25, "rev-vdW-DF2": -1.13, "optB88-vdW": -1.46}]}, {"quantity": "the energy of the fastest reaction's top on the layer with one molecule missing, from the reactants, in eV"}]}